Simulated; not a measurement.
{"formula": "FrAs4O6Cl", "space_group": "P6/mmm", "property": "phonon spectrum", "method": {"name": "harmonic phonons by finite displacements in r²SCAN+rVV10", "program": "The DFT code for the forces and phonopy 4.13 for the interpolation, with our own scripts for the force constants and sums", "known_error": "In our tests of r²SCAN on insulators without moments, the highest optical frequency at Γ, without any longitudinal shift, was typically 1.3% from the measured one (91 crystals) and the entropy at 298 K 1.2% (62), with nine in ten within about 6 and 4%, but one soft polar mode was 30% too low."}, "notes": ["The force constants are from frozen waves at 4 distinct wavevectors, on a superlattice that is at least 10 Å across.", "The LO–TO splitting is from Born charges and ε∞ found by perturbation theory with r²SCAN.", "The sums over the modes are given whether or not the crystal survives to each temperature, and leave out anharmonicity and thermal expansion.", "An instability between the calculated wavevectors could be missed, as could a weak one to a uniform strain.", "The Debye temperature is that of a Debye spectrum with the same mean frequency, and can lie far from the usual one, which rests on the sound waves.", "Wavevectors q are in the reciprocal axes of the conventional cell.", "The vibrations are calculated without spin–orbit coupling, which can shift them with such heavy atoms.", "The remaining notes are on the crystal's structure and ground state.", "Nearly all the compounds of Fr from which the hull is built are copies of like elements' compounds, so a missing competing phase is likelier than usual.", "The gap in r²SCAN+rVV10 is typically 20 to 30% too narrow, by our tests."], "caution": "Some of these results are doubtful; see the notes after them.", "values": {"has_imaginary_modes": null, "highest_frequency_cm-1": 809, "optical_frequencies_at_gamma_cm-1": [36, 36, 54, 54, 54, 86, 86, 94, 108, 120, 121, 169, 169, 173, 173, 228, 242, 306, 306, 309, 309, 535, 535, 539, 539, 569, 569, 569, 569, 648, 689, 796, 809], "frequencies_at_zone_boundary_cm-1": {"A": [9, 9, 33, 33, 46, 51, 56, 56, 86, 86, 104, 110, 120, 121, 169, 169, 173, 173, 229, 241, 306, 306, 309, 309, 536, 536, 539, 539, 569, 569, 569, 569, 687, 689, 797, 808], "L": [34, 45, 47, 50, 57, 60, 74, 77, 85, 100, 103, 121, 170, 176, 192, 199, 210, 218, 225, 226, 256, 257, 319, 322, 542, 543, 574, 574, 580, 587, 612, 619, 722, 734, 770, 788], "M": [42, 43, 45, 53, 56, 60, 67, 74, 88, 101, 103, 121, 170, 176, 192, 199, 209, 219, 224, 226, 256, 257, 313, 328, 542, 543, 573, 574, 575, 592, 610, 621, 719, 737, 767, 792]}, "dispersion_cm-1": {"(ζ, 0, 0)": {"ζ = 0": [0, 0, 0, 36, 36, 54, 54, 57, 86, 94, 107, 108, 120, 121, 169, 169, 173, 173, 228, 242, 306, 309, 309, 335, 535, 535, 539, 539, 569, 569, 569, 648, 689, 709, 796, 809], "ζ = 1/4*": [21, 36, 44, 51, 54, 56, 83, 84, 86, 95, 122, 137, 142, 154, 161, 161, 173, 179, 230, 241, 290, 293, 314, 330, 538, 541, 551, 559, 572, 572, 631, 648, 659, 722, 789, 802], "ζ = 1/2": [42, 43, 45, 53, 56, 60, 67, 74, 88, 101, 103, 121, 170, 176, 192, 199, 209, 219, 224, 226, 256, 257, 313, 328, 542, 543, 573, 574, 575, 592, 610, 621, 719, 737, 767, 792]}, "(ζ, ζ, 0)": {"ζ = 0": [0, 0, 0, 36, 36, 54, 54, 57, 86, 94, 107, 108, 120, 121, 169, 169, 173, 173, 228, 242, 306, 309, 309, 335, 535, 535, 539, 539, 569, 569, 569, 648, 689, 709, 796, 809], "ζ = 1/3*": [41, 42, 42, 54, 72, 72, 81, 81, 100, 100, 139, 140, 171, 171, 174, 174, 185, 194, 261, 261, 265, 265, 292, 302, 546, 555, 575, 580, 592, 592, 602, 602, 744, 744, 764, 764], "ζ = 1/2": [42, 43, 45, 53, 56, 60, 67, 74, 88, 101, 103, 121, 170, 176, 192, 199, 209, 219, 224, 226, 256, 257, 313, 328, 542, 543, 573, 574, 575, 592, 610, 621, 719, 737, 767, 792]}, "(0, 0, ζ)": {"ζ = 0": [0, 0, 0, 36, 36, 54, 54, 79, 86, 86, 94, 112, 120, 121, 169, 169, 173, 173, 228, 242, 306, 306, 309, 309, 535, 535, 539, 539, 569, 569, 569, 569, 687, 689, 796, 809], "ζ = 1/4*": [6, 6, 25, 35, 35, 55, 55, 68, 86, 86, 100, 111, 120, 121, 169, 169, 173, 173, 229, 242, 306, 306, 309, 309, 535, 535, 539, 539, 569, 569, 569, 569, 687, 689, 796, 808], "ζ = 1/2": [9, 9, 33, 33, 46, 51, 56, 56, 86, 86, 104, 110, 120, 121, 169, 169, 173, 173, 229, 241, 306, 306, 309, 309, 536, 536, 539, 539, 569, 569, 569, 569, 687, 689, 797, 808]}}, "density_of_states": {"bin_width_cm-1": 50, "percent_of_modes": [9, 18, 8, 12, 8, 5, 6, 0, 0, 0, 6, 11, 5, 2, 4, 5, 1]}, "mean_frequency_cm-1": 311, "mean_frequency_by_element_cm-1": {"Fr": 48, "As": 226, "O": 450, "Cl": 77}, "debye_temperature_of_the_mean_frequency_K": 597, "widest_gap_cm-1": 200, "branch_groups": [{"branches": 24, "range_cm-1": [0, 335], "kinetic_energy_percent": {"As": 41, "O": 34, "Cl": 12, "Fr": 12}}, {"branches": 12, "range_cm-1": [535, 809], "kinetic_energy_percent": {"O": 83, "As": 17}}], "zero_point_energy_meV_per_atom": 57.8, "vibrational_free_energy_meV_per_atom": {"50 K": 57, "100 K": 53, "200 K": 36, "298 K": 12, "600 K": -101, "1000 K": -307}, "vibrational_entropy_J_per_K_mol_atoms": {"50 K": 4.6, "100 K": 10.8, "200 K": 20.5, "298 K": 27.8, "600 K": 43.0, "1000 K": 55.2}, "isochoric_heat_capacity_J_per_K_mol_atoms": {"50 K": 6.6, "100 K": 11.4, "200 K": 16.7, "298 K": 19.8, "600 K": 23.3, "1000 K": 24.3}, "isochoric_specific_heat_at_298_K_J_per_g_K": 0.363, "mean_on_site_force_constant_N_per_m": {"Fr": 35, "As": 376, "O": 240, "Cl": 15}, "rms_displacement_along_one_axis_at_298_K_Å": null, "rms_displacement_along_one_axis_at_0_K_Å": null, "rms_displacement_by_axis_at_298_K_Å": null}, "structure": {"cell": {"a": 5.261, "c": 9.635}, "sites": [["Fr", "1a", 0, 0, 0], ["As", "4h", "1/3", "2/3", 0.3124], ["O", "6i", 0.5, 0, 0.2114], ["Cl", "1b", 0, 0, 0.5]], "relaxed_in": "r²SCAN+rVV10", "starting_structure": "a guess, made by putting other elements into another crystal's structure, with its cell estimated from like compounds, by learned potentials and a fit to DFT's volumes"}, "ground_state": {"method": "r²SCAN+rVV10", "program": "dft", "energy_above_hull_meV_per_atom": 0, "magnetic_order": "none"}, "notes_on_the_results": {"notes": ["No mode is imaginary at the wavevectors that were calculated. Between them the interpolation dips to 7i cm⁻¹ in a few modes, which is probably its own error. Calculated directly at q = (1/8, 0, 0), where it gave 5i, the lowest mode is 11 cm⁻¹.", "The mode of 9 cm⁻¹ at A is within the calculation's noise of zero, and so might be imaginary.", "The optical frequencies at Γ are without the shift of the longitudinal modes, which takes none above the highest.", "The zone's boundary is listed only where a wave doubles the cell. The softest mode there has 48% of its kinetic energy on As, 37% on Fr and 15% on O, and moves the atoms mostly perpendicular to c.", "The displacements are unsettled and may be far off, and the sums at 50 to 200 K are less sure than the rest, since they rest on the longest waves, which the interpolation makes too soft.", "The dispersion's lines are in the reciprocal axes of the conventional cell, and run from Γ up to the wave that doubles the primitive cell. A point with * is interpolated, which is least sure for the lowest branches, and can make a real mode imaginary. At ζ = 0 the longitudinal modes have their shift for that direction. Here the interpolation may well make the lowest modes too soft."]}, "run_times": {"this_property": ["r²SCAN+rVV10 single point, 2 runs (12 atoms): 42 s (144 k-points) and 82 s (120 k-points) on 4 vCPUs (Intel Xeon).", "r²SCAN+rVV10 single point, 30 runs: from 38 s (12 atoms, 144 k-points) to 21 min (96 atoms, 15 k-points) on 16 vCPUs, summing to 2.7 h.", "r²SCAN DFPT permittivity and Born charges with their ground state (12 atoms, 75 k-points, 144-point k-mesh for the field's response in a reduced basis): 1.8 min on 16 vCPUs (Intel Xeon).", "phonopy, phonon spectrum and thermal properties from given force constants (12 atoms): 5 s on 4 vCPUs (Intel Xeon).", "phonopy, phonon density of states from given force constants (12 atoms): 2 s on 4 vCPUs (Intel Xeon).", "phonopy, phonon dispersion from given force constants (12 atoms): 1 s on 4 vCPUs (Intel Xeon).", "Together these used 44 vCPU-hours."]}}